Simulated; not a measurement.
{"formula": "BaRhPtSn2", "space_group": "P4/nmm", "property": "Bader charges", "method": {"name": "r²SCAN, with Bader's analysis of the density", "program": "our DFT code", "known_error": "In our tests on over 100 crystals, our DFT code's and VASP's mean charges of an element differed by 0.01 e in the median, and by about 0.3 e at most, in perchlorates, where our DFT code's match a calculation with all the electrons."}, "notes": ["Sites are numbered by element in the order of the structure's list, and are given only where an element's atoms differ by 0.05 e or more.", "A Bader charge is not an oxidation state: in a salt it's usually smaller, and in an alloy it also counts how the atoms share the space.", "Our own script averages the atoms' charges, and gives any maximum of the density on a bond between two like atoms of a non-metal or metalloid to those atoms.", "Electrons between the atoms, as in an electride, count as an atom's unless the density has a maximum there.", "The values leave out spin–orbit coupling."], "caution": "The crystal's structure or ground state is in some doubt; see the notes after the results.", "values": {"mean_charges_e": {"Ba": 1.3, "Rh": -0.75, "Pt": -1.36, "Sn": 0.41}, "charges_of_unlike_sites_e": {"Sn1": 0.5, "Sn2": 0.31}, "mean_basin_volumes_Å3": {"Ba": 25.2, "Rh": 22.8, "Pt": 27.7, "Sn": 21.5}}, "structure": {"origin_choice": 2, "cell": {"a": 4.674, "c": 10.864}, "sites": [["Ba", "2c", 0.25, 0.25, 0.2457], ["Rh", "2a", 0.75, 0.25, 0], ["Pt", "2c", 0.25, 0.25, 0.629], ["Sn", "2b", 0.75, 0.25, 0.5], ["Sn", "2c", 0.25, 0.25, 0.8825]], "relaxed_in": "r²SCAN", "starting_structure": "a guess, made by putting other elements into another crystal's structure, and relaxing or resizing it with learned potentials"}, "ground_state": {"method": "r²SCAN", "program": "our DFT code", "energy_above_hull_meV_per_atom": 0, "magnetic_order": "ferromagnetic", "kind_of_order_is_decided_in_this_method": false}, "notes_on_the_results": {"notes": ["The remaining notes are on the crystal's structure and ground state.", "The magnetic order is undecided, since the lowest states are too close to rank with confidence. DFT often gives a metal weak moments that the real one lacks, so this one's may not be real."]}, "run_times": {"this_property": ["Our DFT code, r²SCAN single point with Bader charges (10 atoms, 384 k-points, spin-polarised): 30 s on 16 vCPUs (AMD EPYC)."]}}